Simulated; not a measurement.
{"material": "amorphous Al₆₇Sc₂₄Si₉ oxide", "family": "silicate, aluminate and oxynitride glasses", "design": {"Al": 67, "Mg": 0, "Sr": 0, "La": 0, "Y": 0, "Sc": 24, "Ta": 0, "Ti": 0, "nitrogen": 0}, "nominal_atomic_percent": {"Al": 26.33, "Sc": 9.43, "Si": 3.54, "O": 60.71}, "method": "One small cell of this glass, which a learned potential quenched from the melt. r²SCAN in the DFT code relaxed the atoms without spin, in a cell whose volume the potential had set, and HSE06 was run on the result. A gap lies between a cell's highest filled and lowest empty levels at Γ, so tail and defect states count. The formation energy is from the elements' crystals and O₂ and N₂ molecules, with no correction. The quench is many orders of magnitude faster than any real melt's, and the glass has no hydrogen or pores, so a deposited film may be denser or lighter. This composition may crystallise or unmix when it is really melted.", "check_against_measurements": "None of these values has been checked against measurements.", "atoms_in_the_cell": {"Al": 20, "O": 48, "Sc": 8, "Si": 3}, "shows_crystalline_order": false, "formation_energy_ev_per_atom": -3.259, "r2scan_gap_ev": 4.463, "hse06_gap_ev": 5.817, "relaxation": {"converged": true, "steps": 8, "energy_change_ev": -0.089, "largest_force_left_ev_per_angstrom": 0.022}, "structure_from_the_learned_potential": {"cubic_cell_side_angstrom": 9.795, "positions_angstrom": {"Al": [[3.861, 4.232, 0.006], [8.774, 5.895, 7.845], [6.726, 3.926, 9.119], [0.173, 5.148, 2.925], [0.574, 0.376, 9.36], [6.775, 6.315, 4.693], [8.728, 7.732, 2.918], [6.709, 3.315, 5.496], [9.057, 2.31, 7.422], [3.111, 7.934, 1.731], [8.06, 8.928, 8.109], [6.613, 0.033, 2.619], [2.483, 3.308, 2.666], [5.982, 1.445, 7.636], [2.545, 5.592, 4.293], [0.856, 4.35, 9.762], [0.009, 2.999, 4.757], [7.42, 3.156, 2.55], [5.589, 8.989, 5.743], [5.3, 8.731, 9.052]], "O": [[9.74, 8.516, 9.608], [4.431, 8.493, 0.742], [6.657, 9.638, 7.088], [9.785, 3.415, 8.599], [0.869, 2.528, 6.311], [7.246, 8.288, 2.124], [6.152, 5.88, 3.066], [2.394, 4.518, 8.88], [5.458, 2.261, 6.174], [5.055, 4.19, 8.524], [0.09, 5.922, 9.271], [3.122, 5.458, 5.973], [1.418, 4.084, 4.144], [1.383, 8.922, 5.679], [1.652, 7.446, 7.868], [3.376, 2.902, 1.087], [7.907, 1.342, 2.357], [9.715, 9.154, 2.929], [5.227, 0.96, 2.176], [5.581, 7.271, 5.516], [6.302, 9.771, 4.337], [7.059, 3.938, 1.045], [0.04, 5.345, 6.533], [5.019, 0.727, 8.922], [1.975, 7.047, 0.785], [9.135, 0.622, 8.072], [8.767, 3.916, 3.457], [6.235, 3.029, 3.822], [3.639, 6.904, 3.109], [8.318, 2.699, 5.802], [6.951, 8.196, 9.311], [3.957, 9.757, 5.585], [4.462, 7.866, 7.746], [2.988, 1.956, 3.698], [7.272, 2.521, 8.206], [0.38, 1.286, 1.035], [6.514, 5.008, 5.879], [0.398, 1.626, 3.686], [8.636, 7.543, 7.221], [8.304, 7.145, 4.523], [8.892, 6.259, 1.968], [1.149, 4.234, 1.687], [4.648, 5.542, 0.982], [2.591, 9.489, 2.295], [1.038, 6.488, 3.897], [7.325, 5.533, 8.729], [3.705, 4.529, 3.284], [2.255, 0.337, 8.892]], "Sc": [[0.24, 7.281, 5.72], [1.983, 0.227, 4.118], [1.645, 4.227, 6.966], [3.722, 0.833, 0.855], [4.849, 1.538, 4.228], [2.761, 9.033, 7.217], [4.861, 5.936, 6.968], [7.139, 6.524, 0.908]], "Si": [[1.01, 7.304, 9.339], [4.629, 5.68, 2.586], [9.496, 0.883, 2.421]]}}, "structure_relaxed_by_dft": {"cubic_cell_side_angstrom": 9.795, "positions_angstrom": {"Al": [[3.865, 4.242, 0.007], [8.771, 5.866, 7.842], [6.729, 3.905, 9.142], [0.172, 5.132, 2.932], [0.565, 0.372, 9.336], [6.781, 6.32, 4.704], [8.735, 7.728, 2.921], [6.705, 3.315, 5.511], [9.047, 2.311, 7.421], [3.115, 7.952, 1.711], [8.082, 8.894, 8.139], [6.616, 0.025, 2.626], [2.492, 3.311, 2.672], [5.99, 1.432, 7.647], [2.536, 5.597, 4.291], [0.867, 4.368, 9.748], [0.012, 2.983, 4.755], [7.41, 3.136, 2.562], [5.606, 9.004, 5.74], [5.294, 8.721, 9.039]], "O": [[9.695, 8.521, 9.555], [4.438, 8.531, 0.746], [6.637, 9.61, 7.124], [0.006, 3.439, 8.57], [0.872, 2.526, 6.312], [7.243, 8.271, 2.136], [6.149, 5.899, 3.073], [2.403, 4.525, 8.873], [5.471, 2.252, 6.188], [5.069, 4.181, 8.537], [0.097, 5.932, 9.26], [3.115, 5.478, 5.971], [1.413, 4.086, 4.142], [1.382, 8.94, 5.659], [1.586, 7.448, 7.799], [3.378, 2.911, 1.09], [7.915, 1.333, 2.376], [9.719, 9.144, 2.904], [5.254, 0.995, 2.188], [5.585, 7.28, 5.526], [6.31, 9.78, 4.34], [7.043, 3.931, 1.067], [0.031, 5.331, 6.518], [5.007, 0.722, 8.922], [1.979, 7.12, 0.728], [9.131, 0.621, 8.051], [8.766, 3.904, 3.46], [6.231, 3.034, 3.839], [3.628, 6.918, 3.095], [8.318, 2.701, 5.8], [6.938, 8.158, 9.32], [3.968, 9.758, 5.586], [4.428, 7.818, 7.776], [3.013, 1.963, 3.705], [7.278, 2.518, 8.214], [0.361, 1.272, 1.011], [6.518, 5.015, 5.886], [0.428, 1.623, 3.663], [8.606, 7.509, 7.21], [8.311, 7.144, 4.526], [8.88, 6.247, 1.975], [1.158, 4.254, 1.679], [4.649, 5.551, 0.993], [2.615, 9.505, 2.302], [1.021, 6.486, 3.904], [7.348, 5.505, 8.768], [3.709, 4.544, 3.303], [2.237, 0.3, 8.873]], "Sc": [[0.251, 7.3, 5.755], [2.018, 0.247, 4.119], [1.63, 4.219, 6.971], [3.765, 0.838, 0.875], [4.865, 1.538, 4.249], [2.738, 9.024, 7.212], [4.847, 5.965, 6.955], [7.141, 6.507, 0.92]], "Si": [[0.988, 7.323, 9.298], [4.622, 5.697, 2.595], [9.503, 0.875, 2.413]]}}, "run_times": ["a learned potential's quench at 7 K/ps in LAMMPS, 4 melts to a run, 4 runs (400 to 402 atoms): 3,251 to 5,290 s each on 4 vCPUs (AMD EPYC, Intel Xeon).", "a learned potential's quench of 6 small cells in LAMMPS (79 atoms): 354 s on 4 vCPUs (AMD EPYC).", "r²SCAN relaxation, 6 runs (79 to 81 atoms): 24 to 52 s each on 16 vCPUs (AMD EPYC, Intel Xeon).", "r²SCAN single point, 6 runs (79 to 81 atoms): 5 to 12 s each on 16 vCPUs (AMD EPYC, Intel Xeon).", "HSE06 single point, 6 runs (79 to 81 atoms): 11 to 19 s each on 16 vCPUs (AMD EPYC, Intel Xeon)."]}